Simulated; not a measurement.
{"material": "F-43m GaP(110) on Fd-3m ZnAl₂O₄(110)", "family": "junctions of semiconductors and insulators", "design": {"substrate": "ZnAl2O4", "film": "GaP", "fit": 1}, "method": "One abrupt interface between two stoichiometric slabs in vacuum, at 0 K, with the film strained to the substrate. Indices are on the axes of each space group's standard setting. Each crystal was relaxed beforehand in r²SCAN+rVV10 in VASP. The learned potential PET-MAD ranked its faces and endings, and with D3 chose the arrangement, and but for magnetic metals and some other magnets set the film's thinning and inner displacements and each slab's far face, which DFT holds as they are. r²SCAN+rVV10 in our DFT code (PAW, 480 eV, dipole correction) relaxed up to 6 Å on each side of the interface, and the same atoms of each slab alone, for up to three pairs of endings. The values are those of the pair with the highest work of separation less the cost of its two cuts, which is the potential's less what the bare slabs gain in DFT. Band edges are those of the unstrained bulk crystals in HSE06, plus any spin–orbit shift from r²SCAN in VASP, lined up by the atoms' potentials in each slab's middle, and followed to the interface along any field there.", "check_against_measurements": {"summary": "The valence offsets were compared with published measurements on 103 pairs, whatever face was measured, and the conduction offsets on 40, many of them derived from measured gaps. They were 0.91 and 0.93 eV off (root mean square). Half of the valence offsets were within 0.38 eV, but 19 missed by over 1 eV, and the worst by 3.9 eV. Sorted afterwards, those with a face that is said to be made neutral by a partly filled plane, or with a warning of a field, did no better than predicting no change, and those with a gap of over 6 eV were about 1.2 eV off. The work and the dipole are unchecked. About a fifth of the library was added after this comparison: most of its magnets, ordered alloys and semimetals, every crystal of over 24 atoms, and those with Pr, Nd or a noble gas.", "properties": {"valence offset": {"bar": "missed, with a mean error in a change of 0.92 eV, against a bar of 0.35 and 1.76 for predicting no change", "least_change_taken_as_resolved": "0.95 eV"}, "conduction offset": {"bar": "missed, with a mean error in a change of 0.70 eV, against a bar of 0.35 and 1.42 for predicting no change", "least_change_taken_as_resolved": "0.95 eV"}}}, "known_limit": "Our DFT code often warns that a k-mesh, which is shifted off Γ, lacks the crystal's symmetry. For 107 bulk crystals with that warning, the HSE06 gaps were within 0.1 eV of VASP's. Its effect on the slabs is untested.", "warnings": ["Nothing tests how far the two crystals would react in time, or whether this interface could be grown. Other faces, endings or oxygen contents can give very different values."], "caution": "Some of these results are doubtful; see the notes after them.", "substrate": {"formula": "ZnAl2O4", "space_group": "Fd-3m", "lattice_lengths_A": [8.061, 8.061, 8.061], "face": "(110)", "cells_in_the_ending": 1, "outer_planes_before_relaxing": "AlO, O at 0.3 Å, Zn₂Al₂O₄ at 1.6 Å, Al₂O₂ at 2.9 Å (the cut goes through a plane of Al₂O₂, and leaves it partly filled, with AlO)", "on_the_relaxed_bare_face": "each element's outermost atom lies at a depth of 0.0 Å for O, 0.5 Å for Al and 1.3 Å for Zn", "hse06_gap_eV": 6.04, "r2scan_rvv10_gap_without_spin_orbit_coupling_eV": 4.76, "spin_orbit_coupling_included": true, "bare_ionisation_energy_eV": 8.56, "bare_electron_affinity_eV": 2.53}, "film": {"formula": "GaP", "space_group": "F-43m", "lattice_lengths_A": [5.434, 5.434, 5.434], "face": "(110)", "cells_in_the_ending": 1, "outer_planes_before_relaxing": "GaP, GaP at 1.9 Å", "on_the_relaxed_bare_face": "each element's outermost atom lies at a depth of 0.0 Å for P and 0.6 Å for Ga", "note": "The lattice lengths are the unstrained crystal's, and the bare levels the strained film's.", "hse06_gap_eV": 2.21, "r2scan_rvv10_gap_without_spin_orbit_coupling_eV": 1.79, "spin_orbit_coupling_included": true, "bare_ionisation_energy_eV": 5.88, "bare_electron_affinity_eV": 3.66}, "fit": "2 cells of GaP(110) on 1 of ZnAl₂O₄(110), with [001] along [1-10], in 45.9 Å² and 138 atoms; the film is strained by +4.9% and +4.9% in the plane and −2.0% along its normal", "values": {"valence_offset_eV": 2.99, "conduction_offset_eV": -0.83, "work_of_separation_J_per_m2": 1.23, "shortest_distance_across_A": 1.92, "interface_dipole_eV": 0.3, "alignment": "straddling (type I), with the lower conduction edge in GaP and the higher valence edge in GaP"}, "standard_errors": {}, "definitions": {"valence_offset_eV": "The film's valence edge less the substrate's.", "conduction_offset_eV": "The film's conduction edge less the substrate's.", "work_of_separation_J_per_m2": "The energy to part the interface into two relaxed slabs, with the film still strained.", "shortest_distance_across_A": "The shortest distance between an atom of the substrate and one of the film.", "interface_dipole_eV": "How far joining raises the film's levels against the substrate's, from where a common vacuum level puts them."}, "search": ["the learned potential PET-MAD, with D3's dispersion, relaxed 32 placings, and has a work of separation of 1.20 J/m² for this one", "ZnAl₂O₄ ends, before relaxing and in one cell of its face, in AlO, O at 0.3 Å, Zn₂Al₂O₄ at 1.6 Å, Al₂O₂ at 2.9 Å (the cut goes through a plane of Al₂O₂, and leaves it partly filled, with AlO)", "GaP ends, before relaxing and in one cell of its face, in GaP, GaP at 1.9 Å"], "other_endings": [], "bonding": "shortest distance across 1.92 Å (Ga–O, the film's atom first); contacts within 1.17 times their covalent radii and 0.7 Å of both atoms' shortest: Ga–O 4.4 per nm² at 1.92–2.03 Å, P–Zn 2.2 per nm² at 2.67 Å", "structure": {"cell_A": [[5.7, 0.0, 0.0], [0.0, 8.061, 0.0], [0.0, 0.0, 51.84]], "symbols": "O Al O Zn Zn Al Al O O O O O O Al Al O O Zn Zn Al Al O O O O O O Al Al O O Zn Zn Al Al O O O O O O Al Al O O Zn Zn Al Al O O O O O O Al Al O O Zn Zn Al Al O O O O O O Al Al O O Zn Zn Al Al O O O O O O Al Al O O Zn Zn Al Al O O O O O Al O Ga P Ga P Ga P Ga P Ga P Ga P Ga P Ga P Ga P Ga P Ga P Ga P Ga P Ga P Ga P Ga P Ga P Ga P Ga P Ga P", "substrate_atoms": 98, "positions_from_the_learned_potential_A": [[2.87, 4.61, 6.58], [2.85, 3.01, 7.11], [2.85, 1.2, 7.06], [2.85, 5.99, 7.89], [5.7, 3.91, 8.47], [1.57, 0.88, 8.4], [4.13, 0.88, 8.41], [4.17, 2.83, 8.34], [4.33, 7.19, 8.34], [1.53, 2.83, 8.34], [1.37, 7.19, 8.33], [2.85, 1.16, 9.69], [0.0, 0.92, 9.4], [0.0, 7.0, 9.54], [2.85, 3.04, 9.8], [2.85, 4.9, 9.84], [0.0, 5.15, 9.84], [5.7, 1.97, 11.11], [2.85, 7.97, 11.19], [4.26, 5.07, 11.12], [1.44, 5.07, 11.12], [1.24, 6.94, 11.12], [1.56, 3.13, 11.15], [4.46, 6.94, 11.12], [4.14, 3.14, 11.15], [0.0, 5.15, 12.39], [2.85, 4.92, 12.39], [2.85, 3.02, 12.55], [0.0, 7.05, 12.55], [0.0, 0.89, 12.71], [2.85, 1.12, 12.71], [2.85, 6.05, 13.97], [0.0, 4.03, 13.97], [1.42, 1.01, 13.97], [4.28, 1.01, 13.97], [4.11, 2.91, 13.97], [4.44, 7.17, 13.97], [1.59, 2.91, 13.97], [1.26, 7.17, 13.97], [2.85, 1.12, 15.24], [0.0, 0.89, 15.24], [0.0, 7.05, 15.4], [2.85, 3.02, 15.4], [2.85, 4.92, 15.56], [0.0, 5.15, 15.56], [0.0, 2.02, 16.82], [2.85, 0.0, 16.82], [4.28, 5.04, 16.82], [1.42, 5.04, 16.82], [1.26, 6.94, 16.82], [1.59, 3.14, 16.82], [4.44, 6.94, 16.82], [4.11, 3.14, 16.82], [0.0, 5.15, 18.09], [2.85, 4.92, 18.09], [2.85, 3.02, 18.25], [0.0, 7.05, 18.25], [0.0, 0.89, 18.41], [2.85, 1.12, 18.41], [2.85, 6.05, 19.67], [0.0, 4.03, 19.67], [1.42, 1.01, 19.67], [4.28, 1.01, 19.67], [4.11, 2.91, 19.67], [4.44, 7.17, 19.67], [1.59, 2.91, 19.67], [1.26, 7.17, 19.67], [2.85, 1.12, 20.94], [0.0, 0.89, 20.94], [0.0, 7.05, 21.1], [2.85, 3.02, 21.1], [2.85, 4.92, 21.26], [0.0, 5.15, 21.26], [0.0, 2.02, 22.5], [2.85, 7.96, 22.44], [4.28, 5.05, 22.53], [1.42, 5.05, 22.53], [1.24, 6.93, 22.52], [1.57, 3.15, 22.48], [4.46, 6.93, 22.54], [4.13, 3.15, 22.5], [5.69, 5.11, 23.9], [2.86, 4.92, 23.79], [2.85, 3.06, 23.84], [5.69, 7.0, 24.07], [5.67, 0.98, 24.2], [2.86, 1.17, 23.95], [2.86, 6.09, 25.41], [5.66, 4.0, 25.56], [1.51, 0.95, 25.14], [4.15, 0.95, 25.21], [4.1, 2.85, 25.35], [4.35, 7.27, 25.29], [1.54, 2.88, 25.19], [1.37, 7.26, 25.21], [2.75, 1.21, 26.61], [2.72, 3.1, 26.54], [2.91, 4.81, 26.87], [4.5, 3.22, 44.69], [3.38, 1.2, 45.26], [2.03, 1.21, 43.31], [0.66, 3.22, 43.26], [4.87, 3.22, 41.35], [3.47, 1.21, 41.38], [2.03, 1.21, 39.49], [0.64, 3.22, 39.49], [4.88, 3.22, 37.6], [3.49, 1.21, 37.6], [2.03, 1.21, 35.72], [0.64, 3.22, 35.72], [4.88, 3.22, 33.84], [3.49, 1.21, 33.84], [2.03, 1.21, 31.96], [0.63, 3.22, 31.93], [4.85, 3.24, 30.03], [3.5, 1.21, 30.07], [1.84, 1.0, 28.4], [0.55, 3.27, 28.08], [4.5, 7.25, 44.69], [3.38, 5.23, 45.26], [2.03, 5.24, 43.31], [0.66, 7.25, 43.26], [4.87, 7.25, 41.35], [3.47, 5.24, 41.38], [2.03, 5.24, 39.49], [0.64, 7.25, 39.49], [4.88, 7.25, 37.6], [3.49, 5.24, 37.6], [2.03, 5.24, 35.72], [0.64, 7.25, 35.72], [4.88, 7.25, 33.84], [3.49, 5.24, 33.84], [2.02, 5.24, 31.97], [0.64, 7.26, 31.98], [4.91, 7.24, 30.07], [3.49, 5.25, 30.12], [1.87, 5.31, 28.4], [0.48, 7.22, 28.11]], "relaxed_positions_A": [[2.87, 4.61, 6.58], [2.85, 3.01, 7.11], [2.85, 1.2, 7.06], [2.85, 5.99, 7.89], [5.7, 3.91, 8.47], [1.57, 0.88, 8.4], [4.13, 0.88, 8.41], [4.17, 2.83, 8.34], [4.33, 7.19, 8.34], [1.53, 2.83, 8.34], [1.37, 7.19, 8.33], [2.85, 1.16, 9.69], [0.0, 0.92, 9.4], [0.0, 7.0, 9.54], [2.85, 3.04, 9.8], [2.85, 4.9, 9.84], [0.0, 5.15, 9.84], [5.7, 1.97, 11.11], [2.85, 7.97, 11.19], [4.26, 5.07, 11.12], [1.44, 5.07, 11.12], [1.24, 6.94, 11.12], [1.56, 3.13, 11.15], [4.46, 6.94, 11.12], [4.14, 3.14, 11.15], [0.0, 5.15, 12.39], [2.85, 4.92, 12.39], [2.85, 3.02, 12.55], [0.0, 7.05, 12.55], [0.0, 0.89, 12.71], [2.85, 1.12, 12.71], [2.85, 6.05, 13.97], [0.0, 4.03, 13.97], [1.42, 1.01, 13.97], [4.28, 1.01, 13.97], [4.11, 2.91, 13.97], [4.44, 7.17, 13.97], [1.59, 2.91, 13.97], [1.26, 7.17, 13.97], [2.85, 1.12, 15.24], [0.0, 0.89, 15.24], [0.0, 7.05, 15.4], [2.85, 3.02, 15.4], [2.85, 4.92, 15.56], [0.0, 5.15, 15.56], [0.0, 2.02, 16.82], [2.85, 0.0, 16.82], [4.28, 5.04, 16.82], [1.42, 5.04, 16.82], [1.26, 6.94, 16.82], [1.59, 3.14, 16.82], [4.44, 6.94, 16.82], [4.11, 3.14, 16.82], [0.0, 5.15, 18.09], [2.85, 4.92, 18.09], [2.85, 3.02, 18.25], [0.0, 7.05, 18.25], [0.0, 0.89, 18.41], [2.85, 1.12, 18.41], [2.85, 6.05, 19.67], [0.0, 4.03, 19.67], [1.42, 1.01, 19.67], [4.28, 1.01, 19.67], [4.11, 2.91, 19.67], [4.44, 7.17, 19.67], [1.59, 2.91, 19.67], [1.26, 7.17, 19.67], [2.85, 1.12, 20.94], [0.0, 0.89, 20.94], [0.0, 7.05, 21.1], [2.85, 3.02, 21.1], [2.85, 4.92, 21.26], [0.0, 5.15, 21.26], [0.0, 2.02, 22.52], [2.85, 7.97, 22.45], [4.28, 5.05, 22.54], [1.42, 5.05, 22.54], [1.24, 6.93, 22.52], [1.58, 3.14, 22.48], [4.46, 6.93, 22.53], [4.13, 3.14, 22.49], [5.69, 5.11, 23.89], [2.86, 4.92, 23.79], [2.85, 3.05, 23.84], [5.69, 6.99, 24.07], [5.68, 0.97, 24.19], [2.87, 1.17, 23.96], [2.88, 6.08, 25.43], [5.67, 4.0, 25.58], [1.52, 0.95, 25.15], [4.16, 0.95, 25.22], [4.11, 2.85, 25.33], [4.36, 7.26, 25.29], [1.54, 2.88, 25.2], [1.39, 7.25, 25.21], [2.76, 1.22, 26.63], [2.74, 3.1, 26.53], [2.92, 4.79, 26.9], [4.47, 3.23, 44.72], [3.35, 1.21, 45.28], [1.99, 1.22, 43.33], [0.62, 3.23, 43.28], [4.84, 3.23, 41.37], [3.44, 1.22, 41.4], [2.0, 1.22, 39.51], [0.61, 3.23, 39.51], [4.85, 3.23, 37.63], [3.46, 1.22, 37.63], [2.0, 1.22, 35.74], [0.61, 3.23, 35.74], [4.85, 3.23, 33.86], [3.46, 1.22, 33.86], [2.0, 1.22, 31.98], [0.6, 3.23, 31.95], [4.82, 3.25, 30.06], [3.47, 1.21, 30.08], [1.82, 1.01, 28.41], [0.52, 3.28, 28.09], [4.47, 7.26, 44.72], [3.35, 5.24, 45.28], [1.99, 5.25, 43.33], [0.62, 7.26, 43.28], [4.84, 7.26, 41.37], [3.44, 5.25, 41.4], [2.0, 5.25, 39.51], [0.61, 7.26, 39.51], [4.85, 7.26, 37.63], [3.46, 5.25, 37.63], [2.0, 5.25, 35.74], [0.61, 7.26, 35.74], [4.85, 7.26, 33.86], [3.46, 5.25, 33.86], [1.99, 5.25, 31.99], [0.61, 7.27, 31.99], [4.88, 7.25, 30.07], [3.47, 5.27, 30.13], [1.85, 5.31, 28.41], [0.45, 7.22, 28.1]], "largest_force_eV_per_A": 0.061}, "notes_on_the_results": {"warnings": ["ZnAl₂O₄'s bare levels, and so the dipole, are those of its partly filled plane, and may be far from a real surface's. So may the line-up, where the crystals hardly bond."]}, "run_times": ["structure search with the learned potential PET-MAD and D3 (138 atoms): 504 s on 16 vCPUs (AMD EPYC).", "r²SCAN+rVV10 potentials and edges of a bulk crystal in our DFT code, 2 runs (2 to 14 atoms): 3 to 7 s each on 16 vCPUs (AMD EPYC).", "HSE06 band edges of a bulk crystal in our DFT code, 2 runs (2 to 14 atoms): 8 to 9 s each on 16 vCPUs (AMD EPYC, Intel Xeon).", "r²SCAN+rVV10 relaxation of a slab in our DFT code, 3 runs (40 to 138 atoms): 28 to 235 s each on 16 vCPUs (AMD EPYC).", "r²SCAN+rVV10 single point of a slab in our DFT code, 3 runs (40 to 138 atoms): 22 to 156 s each on 16 vCPUs (AMD EPYC)."]}